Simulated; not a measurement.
{"series": "Au clusters on bare ZrN(100)", "what_changes": "the number of atoms", "about": "These values are gathered from the members' own records, and the series may have further members that aren't given here. A pair of members is compared in the methods that have both. The methods disagree on it if two put it in opposite orders, each by more than any stated margin, and it's otherwise too close to tell if one is within that margin. Signs are counted likewise. A percentage is null where the mean size is within the margin. Agreement between methods doesn't show that they're right.", "quantities": [{"quantity": "heaped less flat, for the whole cluster (positive if flat is lower), in eV", "methods_and_checks": ["Slab DFT in our DFT code, on the lowest flat and heaped clusters that a search with learned potentials and DFT found. Each semilocal method relaxed those, and any hybrid's or VASP's values are single points. A positive binding is a gain. One that breaks or much stretches a bond of the slab counts as reacted, and is used only where no other was found, or where most clusters react. A cluster is heaped if an atom sits on top of others, or stands over 1.2 Å above one and clearly further from the slab, so an upright one counts. Any other is called flat, and can be tilted, puckered or even three-dimensional. Either may be a saddle. This method missed our own marks against measurements. In r²SCAN+rVV10, dimers' binding on metals had a median error of 47% (0.09 eV; always guessing the measured median gives 34%), too strong in 6 of 14, with the right sign in 10 of 11 changes over 0.1 eV. Lone atoms' binding, nearly all on metals, had a median error of 26% (0.53 eV; always guessing the measured median gives 15%), too strong in 21 of 26, with the right sign in 48 of 62 changes over 0.1 eV. Whether the flat cluster of six is the lower gave the observed wetting in 50 of 59 pairs, and wrongly said 'wets' in 9 and 'does not wet' in 0, while guessing that metals alone are wetted gets 50. No nitride, silica or passivated face was among these. The search can miss a form's lowest cluster, and the slab, its mesh or a sheet's cell can be too small. A search of twice the effort from another seed, on 25 random pairs whose surface mostly stays intact, ended over 0.1 eV lower for 8 of 129 structures and as much higher for 1 (by at most 1.2 eV, or 11% of that one's binding against free atoms). It found 6 forms that the first hadn't, and missed 3. With a denser mesh (and a metal one layer thicker) or a wider sheet, the binding per atom of 12 clusters of four against free atoms moved by at most 0.09 eV (2%). Heaped less flat moved by at most 0.11 eV (10% of its mean size), but for one case whose new search missed the lowest heap, by 2.0 eV."], "members": [{"member": "2 atoms", "note": "Its own record lists doubts.", "r²SCAN+rVV10": 1.72, "RPBE": 1.26, "PBEsol": 1.19}, {"member": "4 atoms", "note": "Its own record lists doubts.", "r²SCAN+rVV10": 0.99, "RPBE": 0.79, "PBEsol": 0.81}, {"member": "5 atoms", "note": "Its own record lists doubts.", "r²SCAN+rVV10": 0.51, "RPBE": 0.87, "PBEsol": 0.71}, {"member": "6 atoms", "note": "Its own record lists doubts.", "r²SCAN+rVV10": 0.79, "RPBE": 0.77, "PBEsol": 0.98}], "agreement": {"margin": 0.05, "all methods": {"on_each_member's_sign": {"agree": 4, "disagree": 0}, "on_each_pair's_order": {"agree": 3, "disagree": 3}}, "RPBE against r²SCAN+rVV10": {"on_each_member's_sign": {"agree": 4, "disagree": 0}, "on_each_pair's_order": {"agree": 3, "disagree": 2, "too_close_to_tell": 1}, "mean_difference": -0.08, "mean_absolute_difference_as_percent_of_the_mean_size": 25.9, "mean_absolute_difference_in_changes_between_members_as_percent_of_their_mean_size": 68.9}, "PBEsol against r²SCAN+rVV10": {"on_each_member's_sign": {"agree": 4, "disagree": 0}, "on_each_pair's_order": {"agree": 5, "disagree": 1}, "mean_difference": -0.08, "mean_absolute_difference_as_percent_of_the_mean_size": 27.4, "mean_absolute_difference_in_changes_between_members_as_percent_of_their_mean_size": 66.8}}}, {"quantity": "binding of the last atom, against a lone adatom, in eV", "methods_and_checks": ["Slab DFT in our DFT code, on the lowest flat and heaped clusters that a search with learned potentials and DFT found. Each semilocal method relaxed those, and any hybrid's or VASP's values are single points. A positive binding is a gain. One that breaks or much stretches a bond of the slab counts as reacted, and is used only where no other was found, or where most clusters react. A cluster is heaped if an atom sits on top of others, or stands over 1.2 Å above one and clearly further from the slab, so an upright one counts. Any other is called flat, and can be tilted, puckered or even three-dimensional. Either may be a saddle. This method missed our own marks against measurements. In r²SCAN+rVV10, dimers' binding on metals had a median error of 47% (0.09 eV; always guessing the measured median gives 34%), too strong in 6 of 14, with the right sign in 10 of 11 changes over 0.1 eV. Lone atoms' binding, nearly all on metals, had a median error of 26% (0.53 eV; always guessing the measured median gives 15%), too strong in 21 of 26, with the right sign in 48 of 62 changes over 0.1 eV. Whether the flat cluster of six is the lower gave the observed wetting in 50 of 59 pairs, and wrongly said 'wets' in 9 and 'does not wet' in 0, while guessing that metals alone are wetted gets 50. No nitride, silica or passivated face was among these. The search can miss a form's lowest cluster, and the slab, its mesh or a sheet's cell can be too small. A search of twice the effort from another seed, on 25 random pairs whose surface mostly stays intact, ended over 0.1 eV lower for 8 of 129 structures and as much higher for 1 (by at most 1.2 eV, or 11% of that one's binding against free atoms). It found 6 forms that the first hadn't, and missed 3. With a denser mesh (and a metal one layer thicker) or a wider sheet, the binding per atom of 12 clusters of four against free atoms moved by at most 0.09 eV (2%). Heaped less flat moved by at most 0.11 eV (10% of its mean size), but for one case whose new search missed the lowest heap, by 2.0 eV."], "members": [{"member": "2 atoms", "note": "Its own record lists doubts.", "r²SCAN+rVV10": 0.09, "RPBE": -0.14, "PBEsol": 0.07}, {"member": "3 atoms", "note": "Its own record lists doubts.", "r²SCAN+rVV10": 0.08, "RPBE": -0.14, "PBEsol": 0.06}, {"member": "4 atoms", "note": "Its own record lists doubts.", "r²SCAN+rVV10": 0.21, "RPBE": -0.06, "PBEsol": 0.2}, {"member": "5 atoms", "note": "Its own record lists doubts.", "r²SCAN+rVV10": -0.02, "RPBE": -0.02, "PBEsol": 0.37}, {"member": "6 atoms", "note": "Its own record lists doubts.", "r²SCAN+rVV10": 0.17, "RPBE": -0.3, "PBEsol": 0.18}], "agreement": {"margin": 0.05, "all methods": {"on_each_member's_sign": {"agree": 0, "disagree": 4, "too_close_to_tell": 1}, "on_each_pair's_order": {"agree": 2, "disagree": 6, "too_close_to_tell": 2}}, "RPBE against r²SCAN+rVV10": {"on_each_member's_sign": {"agree": 0, "disagree": 4, "too_close_to_tell": 1}, "on_each_pair's_order": {"agree": 2, "disagree": 5, "too_close_to_tell": 3}, "mean_difference": -0.238, "mean_absolute_difference_as_percent_of_the_mean_size": 208.8, "mean_absolute_difference_in_changes_between_members_as_percent_of_their_mean_size": 180.0}, "PBEsol against r²SCAN+rVV10": {"on_each_member's_sign": {"agree": 4, "disagree": 0, "too_close_to_tell": 1}, "on_each_pair's_order": {"agree": 4, "disagree": 4, "too_close_to_tell": 2}, "mean_difference": 0.07, "mean_absolute_difference_as_percent_of_the_mean_size": 78.9, "mean_absolute_difference_in_changes_between_members_as_percent_of_their_mean_size": 154.5}}}, {"quantity": "energy per atom over the bulk metal, in eV", "methods_and_checks": ["Slab DFT in our DFT code, on the lowest flat and heaped clusters that a search with learned potentials and DFT found. Each semilocal method relaxed those, and any hybrid's or VASP's values are single points. A positive binding is a gain. One that breaks or much stretches a bond of the slab counts as reacted, and is used only where no other was found, or where most clusters react. A cluster is heaped if an atom sits on top of others, or stands over 1.2 Å above one and clearly further from the slab, so an upright one counts. Any other is called flat, and can be tilted, puckered or even three-dimensional. Either may be a saddle. This method missed our own marks against measurements. In r²SCAN+rVV10, dimers' binding on metals had a median error of 47% (0.09 eV; always guessing the measured median gives 34%), too strong in 6 of 14, with the right sign in 10 of 11 changes over 0.1 eV. Lone atoms' binding, nearly all on metals, had a median error of 26% (0.53 eV; always guessing the measured median gives 15%), too strong in 21 of 26, with the right sign in 48 of 62 changes over 0.1 eV. Whether the flat cluster of six is the lower gave the observed wetting in 50 of 59 pairs, and wrongly said 'wets' in 9 and 'does not wet' in 0, while guessing that metals alone are wetted gets 50. No nitride, silica or passivated face was among these. The search can miss a form's lowest cluster, and the slab, its mesh or a sheet's cell can be too small. A search of twice the effort from another seed, on 25 random pairs whose surface mostly stays intact, ended over 0.1 eV lower for 8 of 129 structures and as much higher for 1 (by at most 1.2 eV, or 11% of that one's binding against free atoms). It found 6 forms that the first hadn't, and missed 3. With a denser mesh (and a metal one layer thicker) or a wider sheet, the binding per atom of 12 clusters of four against free atoms moved by at most 0.09 eV (2%). Heaped less flat moved by at most 0.11 eV (10% of its mean size), but for one case whose new search missed the lowest heap, by 2.0 eV."], "members": [{"member": "2 atoms", "note": "Its own record lists doubts.", "r²SCAN+rVV10": 0.26, "RPBE": -0.11, "PBEsol": 0.47}, {"member": "3 atoms", "note": "Its own record lists doubts.", "r²SCAN+rVV10": 0.25, "RPBE": -0.09, "PBEsol": 0.46}, {"member": "4 atoms", "note": "Its own record lists doubts.", "r²SCAN+rVV10": 0.21, "RPBE": -0.1, "PBEsol": 0.42}, {"member": "5 atoms", "note": "Its own record lists doubts.", "r²SCAN+rVV10": 0.23, "RPBE": -0.11, "PBEsol": 0.36}, {"member": "6 atoms", "note": "Its own record lists doubts.", "r²SCAN+rVV10": 0.21, "RPBE": -0.07, "PBEsol": 0.35}], "agreement": {"margin": 0.04, "all methods": {"on_each_member's_sign": {"agree": 0, "disagree": 5}, "on_each_pair's_order": {"agree": 0, "disagree": 0, "too_close_to_tell": 10}}, "RPBE against r²SCAN+rVV10": {"on_each_member's_sign": {"agree": 0, "disagree": 5}, "on_each_pair's_order": {"agree": 0, "disagree": 0, "too_close_to_tell": 10}, "mean_difference": -0.328, "mean_absolute_difference_as_percent_of_the_mean_size": 141.4, "mean_absolute_difference_in_changes_between_members_as_percent_of_their_mean_size": null}, "PBEsol against r²SCAN+rVV10": {"on_each_member's_sign": {"agree": 5, "disagree": 0}, "on_each_pair's_order": {"agree": 2, "disagree": 0, "too_close_to_tell": 8}, "mean_difference": 0.18, "mean_absolute_difference_as_percent_of_the_mean_size": 77.6, "mean_absolute_difference_in_changes_between_members_as_percent_of_their_mean_size": null}}}]}